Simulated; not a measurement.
{"material": "I4/mmm Ca₄As₂O(101) on P-3m1 Ag₂BaS₂(10-11)", "family": "junctions of semiconductors and insulators", "design": {"substrate": "Ag2BaS2", "film": "Ca4As2O", "fit": 1}, "method": "One abrupt interface between two stoichiometric slabs in vacuum, at 0 K, with the film strained to the substrate. Indices are on the axes of each space group's standard setting. Each crystal was relaxed beforehand in r²SCAN+rVV10 in VASP. The learned potential PET-MAD ranked its faces and endings, and with D3 chose the arrangement, and but for magnetic metals and some other magnets set the film's thinning and inner displacements and each slab's far face, which DFT holds as they are. r²SCAN+rVV10 in our DFT code (PAW, 480 eV, dipole correction) relaxed up to 6 Å on each side of the interface, and the same atoms of each slab alone, for up to three pairs of endings. The values are those of the pair with the highest work of separation less the cost of its two cuts, which is the potential's less what the bare slabs gain in DFT. Band edges are those of the unstrained bulk crystals in HSE06, plus any spin–orbit shift from r²SCAN in VASP, lined up by the atoms' potentials in each slab's middle, and followed to the interface along any field there.", "check_against_measurements": {"summary": "The valence offsets were compared with published measurements on 103 pairs, whatever face was measured, and the conduction offsets on 40, many of them derived from measured gaps. They were 0.91 and 0.93 eV off (root mean square). Half of the valence offsets were within 0.38 eV, but 19 missed by over 1 eV, and the worst by 3.9 eV. Sorted afterwards, those with a face that is said to be made neutral by a partly filled plane, or with a warning of a field, did no better than predicting no change, and those with a gap of over 6 eV were about 1.2 eV off. The work and the dipole are unchecked. About a fifth of the library was added after this comparison: most of its magnets, ordered alloys and semimetals, every crystal of over 24 atoms, and those with Pr, Nd or a noble gas.", "properties": {"valence offset": {"bar": "missed, with a mean error in a change of 0.92 eV, against a bar of 0.35 and 1.76 for predicting no change", "least_change_taken_as_resolved": "0.95 eV"}, "conduction offset": {"bar": "missed, with a mean error in a change of 0.70 eV, against a bar of 0.35 and 1.42 for predicting no change", "least_change_taken_as_resolved": "0.95 eV"}}}, "known_limit": "Our DFT code often warns that a k-mesh, which is shifted off Γ, lacks the crystal's symmetry. For 107 bulk crystals with that warning, the HSE06 gaps were within 0.1 eV of VASP's. Its effect on the slabs is untested.", "warnings": ["Nothing tests how far the two crystals would react in time, or whether this interface could be grown. Other faces, endings or oxygen contents can give very different values."], "substrate": {"formula": "Ag2BaS2", "space_group": "P-3m1", "lattice_lengths_A": [4.353, 4.353, 7.203], "face": "(10-11)", "cells_in_the_ending": 1, "outer_planes_before_relaxing": "Ag, BaS at 0.8 Å, S at 1.2 Å, Ag at 1.9 Å", "on_the_relaxed_bare_face": "each element's outermost atom lies at a depth of 0.0 Å for S, 0.2 Å for Ag and 0.3 Å for Ba", "hse06_gap_eV": 1.99, "r2scan_rvv10_gap_without_spin_orbit_coupling_eV": 1.36, "spin_orbit_coupling_included": true, "bare_ionisation_energy_eV": 4.83, "bare_electron_affinity_eV": 2.84}, "film": {"formula": "Ca4As2O", "space_group": "I4/mmm", "lattice_lengths_A": [4.53, 4.53, 15.358], "face": "(101)", "cells_in_the_ending": 1, "outer_planes_before_relaxing": "Ca, As at 0.8 Å, Ca at 1.4 Å, As at 2.0 Å", "on_the_relaxed_bare_face": "each element's outermost atom lies at a depth of 0.0 Å for Ca, 0.6 Å for As and 3.1 Å for O", "note": "The lattice lengths are the unstrained crystal's, and the bare levels the strained film's.", "hse06_gap_eV": 1.86, "r2scan_rvv10_gap_without_spin_orbit_coupling_eV": 1.55, "spin_orbit_coupling_included": true, "bare_ionisation_energy_eV": 3.07, "bare_electron_affinity_eV": 1.21}, "fit": "1 cell of Ca₄As₂O(101) on 1 of Ag₂BaS₂(10-11), with [010] along [1-210], in 35.4 Å² and 77 atoms; the film is strained by +1.5% and −3.9% in the plane and +0.4% along its normal", "values": {"valence_offset_eV": 1.47, "conduction_offset_eV": 1.34, "work_of_separation_J_per_m2": 1.29, "shortest_distance_across_A": 2.66, "interface_dipole_eV": -0.3, "alignment": "staggered (type II), with the lower conduction edge in Ag₂BaS₂ and the higher valence edge in Ca₄As₂O"}, "standard_errors": {}, "definitions": {"valence_offset_eV": "The film's valence edge less the substrate's.", "conduction_offset_eV": "The film's conduction edge less the substrate's.", "work_of_separation_J_per_m2": "The energy to part the interface into two relaxed slabs, with the film still strained.", "shortest_distance_across_A": "The shortest distance between an atom of the substrate and one of the film.", "interface_dipole_eV": "How far joining raises the film's levels against the substrate's, from where a common vacuum level puts them."}, "search": ["the learned potential PET-MAD, with D3's dispersion, relaxed 32 placings of 2 pairs of endings, and has a work of separation of 1.37 J/m² for this one", "Ag₂BaS₂ ends, before relaxing and in one cell of its face, in Ag, BaS at 0.8 Å, S at 1.2 Å, Ag at 1.9 Å", "Ca₄As₂O ends, before relaxing and in one cell of its face, in Ca, As at 0.8 Å, Ca at 1.4 Å, As at 2.0 Å"], "other_endings": ["in the same DFT with Ca₄As₂O ending in CaO, Ca at 0.7 Å, As at 1.6 Å, Ca at 2.2 Å, which ranks 0.24 J/m² behind: valence offset +1.43 eV, conduction offset +1.30 eV, dipole −0.94 eV and work of separation 1.05 J/m², with a bare ionisation energy of 2.46 eV for Ca₄As₂O and Ca–S nearest across (its joined cell's furthest atom, of Ag, moved 2.10 Å; less sure, for a rearranged joined cell)"], "bonding": "shortest distance across 2.66 Å (As–Ag, the film's atom first); contacts within 1.17 times their covalent radii and 0.7 Å of both atoms' shortest: As–Ag 2.8 per nm² at 2.66 Å, Ca–S 8.5 per nm² at 2.94–3.25 Å, Ca–Ag 14.1 per nm² at 3.06–3.31 Å, As–Ba 2.8 per nm² at 3.15 Å, Ca–Ba 2.8 per nm² at 3.70 Å", "structure": {"cell_A": [[4.353, 0.0, 0.0], [-2.176, 8.13, 0.0], [0.0, 0.0, 61.44]], "symbols": "Ag S Ba S Ag Ag S Ba S Ag Ag S Ba S Ag Ag S Ba S Ag Ag S Ba S Ag Ag S Ba S Ag Ag S Ba S Ag Ca O Ca As Ca As Ca Ca O Ca As Ca As Ca Ca O Ca As Ca As Ca Ca O Ca As Ca As Ca Ca O Ca As Ca As Ca Ca O Ca As Ca As Ca", "substrate_atoms": 35, "positions_from_the_learned_potential_A": [[-0.0, 2.37, 7.02], [2.18, 3.65, 6.83], [-0.0, 5.8, 7.09], [2.17, 7.98, 7.46], [2.18, 1.09, 8.34], [2.18, 3.97, 9.43], [-0.0, 5.31, 10.21], [2.17, 7.5, 10.54], [2.18, 1.63, 10.84], [0.0, 2.96, 11.51], [-0.0, 5.7, 12.91], [2.18, 7.05, 13.62], [2.18, 1.14, 13.88], [-0.0, 3.35, 14.14], [2.18, 4.71, 14.85], [2.18, 7.45, 16.25], [2.18, 0.67, 16.96], [0.0, 2.89, 17.22], [2.18, 5.1, 17.48], [0.0, 6.45, 18.19], [2.18, 1.07, 19.59], [0.0, 2.42, 20.3], [2.18, 4.63, 20.56], [-0.0, 6.85, 20.82], [0.0, 0.07, 21.53], [-0.0, 2.81, 22.93], [2.18, 4.15, 23.65], [0.01, 6.35, 23.92], [0.01, 0.45, 24.15], [2.18, 1.74, 24.84], [2.19, 4.48, 26.2], [0.02, 5.74, 27.16], [-2.16, 8.11, 27.21], [2.19, 2.2, 27.52], [0.01, 3.22, 28.48], [2.19, 3.1, 54.61], [0.01, 2.43, 54.46], [0.02, 0.43, 53.39], [2.19, 5.61, 52.87], [0.02, 3.65, 52.41], [2.19, 1.5, 51.71], [0.02, 6.73, 50.89], [2.19, 4.18, 50.17], [0.02, 4.12, 50.16], [0.02, 1.64, 49.43], [2.19, 6.9, 48.6], [0.02, 4.84, 48.0], [2.2, 2.78, 47.39], [0.02, 8.04, 46.57], [2.19, 5.49, 45.82], [0.02, 5.49, 45.82], [0.02, 2.94, 45.06], [0.02, 0.07, 44.24], [0.02, 6.14, 43.63], [2.2, 4.08, 43.03], [2.19, 1.22, 42.21], [2.19, 6.79, 41.45], [0.02, 6.79, 41.45], [0.02, 4.24, 40.7], [0.02, 1.37, 39.88], [0.02, 7.44, 39.27], [2.2, 5.38, 38.67], [2.19, 2.52, 37.85], [-2.16, 8.09, 37.09], [0.02, 8.1, 37.09], [0.02, 5.54, 36.34], [0.02, 2.68, 35.51], [2.19, 0.61, 34.91], [2.2, 6.63, 34.38], [2.19, 3.72, 33.44], [0.02, 1.23, 32.74], [2.19, 1.39, 32.75], [0.02, 6.73, 32.12], [0.01, 3.88, 31.09], [2.19, 1.68, 30.38], [2.19, 7.8, 30.35], [2.18, 5.17, 29.42]], "relaxed_positions_A": [[-0.0, 2.37, 7.02], [2.18, 3.65, 6.83], [-0.0, 5.8, 7.09], [2.17, 7.98, 7.46], [2.18, 1.09, 8.34], [2.18, 3.97, 9.43], [-0.0, 5.31, 10.21], [2.17, 7.5, 10.54], [2.18, 1.63, 10.84], [0.0, 2.96, 11.51], [0.0, 5.7, 12.91], [2.18, 7.05, 13.62], [2.18, 1.14, 13.88], [0.0, 3.35, 14.14], [2.18, 4.71, 14.85], [2.18, 7.45, 16.25], [2.18, 0.67, 16.96], [0.0, 2.89, 17.22], [2.18, 5.1, 17.48], [0.0, 6.45, 18.19], [2.18, 1.07, 19.59], [0.0, 2.42, 20.3], [2.18, 4.63, 20.56], [0.0, 6.85, 20.82], [0.0, 0.07, 21.53], [0.0, 2.81, 22.93], [2.18, 4.16, 23.63], [0.0, 6.36, 23.93], [0.0, 0.46, 24.15], [2.18, 1.8, 24.85], [2.18, 4.52, 26.2], [0.01, 5.75, 27.11], [-2.17, 8.14, 27.23], [2.19, 2.23, 27.52], [0.01, 3.23, 28.52], [2.19, 3.09, 54.65], [0.01, 2.43, 54.5], [0.01, 0.43, 53.43], [2.19, 5.6, 52.91], [0.01, 3.64, 52.45], [2.19, 1.5, 51.75], [0.01, 6.72, 50.93], [2.19, 4.17, 50.21], [0.01, 4.11, 50.2], [0.02, 1.63, 49.47], [2.19, 6.89, 48.64], [0.01, 4.83, 48.04], [2.19, 2.77, 47.43], [0.01, 8.04, 46.61], [2.19, 5.48, 45.86], [0.01, 5.48, 45.86], [0.02, 2.93, 45.1], [0.01, 0.07, 44.28], [0.01, 6.13, 43.67], [2.19, 4.07, 43.07], [2.19, 1.21, 42.25], [2.19, 6.78, 41.49], [0.01, 6.79, 41.49], [0.02, 4.23, 40.74], [0.01, 1.37, 39.92], [0.01, 7.43, 39.31], [2.19, 5.37, 38.71], [2.19, 2.51, 37.89], [-2.16, 8.09, 37.13], [0.01, 8.09, 37.13], [0.02, 5.53, 36.38], [0.01, 2.67, 35.55], [2.19, 0.61, 34.95], [2.19, 6.64, 34.39], [2.19, 3.71, 33.5], [0.01, 1.23, 32.77], [2.19, 1.4, 32.78], [0.01, 6.73, 32.14], [0.01, 3.88, 31.11], [2.19, 1.69, 30.42], [2.19, 7.81, 30.36], [2.19, 5.17, 29.44]], "largest_force_eV_per_A": 0.036}, "run_times": ["structure search with the learned potential PET-MAD and D3 (77 atoms): 122 s on 16 vCPUs (Intel Xeon).", "r²SCAN+rVV10 potentials and edges of a bulk crystal in our DFT code, 2 runs (5 to 7 atoms): 5 to 6 s each on 16 vCPUs (AMD EPYC).", "HSE06 band edges of a bulk crystal in our DFT code, 2 runs (5 to 7 atoms): 7 to 9 s each on 16 vCPUs (AMD EPYC).", "r²SCAN+rVV10 relaxation of a slab in our DFT code, 5 runs (35 to 77 atoms): 41 to 387 s each on 16 vCPUs (Intel Xeon).", "r²SCAN+rVV10 single point of a slab in our DFT code, 5 runs (35 to 77 atoms): 45 to 311 s each on 16 vCPUs (Intel Xeon)."]}